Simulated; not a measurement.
{"series": "One layer of GaSe-type AlSe on one polar layer", "what_changes": "the polar layer, and with it that layer's strain", "about": "These values are gathered from the members' own records, and the series may have further members that aren't given here. A pair of members is compared in the methods that have both. The methods disagree on it if two put it in opposite orders, each by more than any stated margin, and it's otherwise too close to tell if one is within that margin. Signs are counted likewise. A percentage is null where the mean size is within the margin. Agreement between methods doesn't show that they're right.", "quantities": [{"quantity": "the change in energy as the polar layer's dipole turns towards the semiconductor, in meV/Å²", "methods_and_checks": ["Plane-wave PAW DFT in VASP, for free-standing layers with static nuclei, each in its method's own structure. Any values in HSE06 or the RPA are instead single points on the r²SCAN+rVV10 structures. Each layer's type of structure is assumed, and it may never have been made in that form. These junctions weren't checked against measurements."], "members": [{"member": "CuInP₂Se₆, strained by +1%", "note": "Its own record lists a doubt.", "r²SCAN+rVV10": -0.84, "rev-vdW-DF2": -0.78, "optB86b-vdW": -0.81, "HSE06-D3(BJ)": -2.23}, {"member": "α-In₂Se₃-type Ga₂Se₃, strained by −0.93%", "r²SCAN+rVV10": 0.58, "rev-vdW-DF2": 0.92, "optB86b-vdW": 0.79, "HSE06-D3(BJ)": 1.1}], "agreement": {"margin": 0.05, "all methods": {"on_each_member's_sign": {"agree": 2, "disagree": 0}, "on_each_pair's_order": {"agree": 1, "disagree": 0}}, "rev-vdW-DF2 against r²SCAN+rVV10": {"on_each_member's_sign": {"agree": 2, "disagree": 0}, "on_each_pair's_order": {"agree": 1, "disagree": 0}, "mean_difference": 0.2, "mean_absolute_difference_as_percent_of_the_mean_size": 28.2, "mean_absolute_difference_in_changes_between_members_as_percent_of_their_mean_size": 19.7}, "optB86b-vdW against r²SCAN+rVV10": {"on_each_member's_sign": {"agree": 2, "disagree": 0}, "on_each_pair's_order": {"agree": 1, "disagree": 0}, "mean_difference": 0.12, "mean_absolute_difference_as_percent_of_the_mean_size": 16.9, "mean_absolute_difference_in_changes_between_members_as_percent_of_their_mean_size": 12.7}, "HSE06-D3(BJ) against r²SCAN+rVV10": {"on_each_member's_sign": {"agree": 2, "disagree": 0}, "on_each_pair's_order": {"agree": 1, "disagree": 0}, "mean_difference": -0.435, "mean_absolute_difference_as_percent_of_the_mean_size": 134.5, "mean_absolute_difference_in_changes_between_members_as_percent_of_their_mean_size": 134.5}}}, {"quantity": "the change in the potential's step as the polar layer's dipole turns towards the semiconductor, in V", "methods_and_checks": ["Plane-wave PAW DFT in VASP, for free-standing layers with static nuclei, each in its method's own structure. Any values in HSE06 or the RPA are instead single points on the r²SCAN+rVV10 structures. Each layer's type of structure is assumed, and it may never have been made in that form. These junctions weren't checked against measurements."], "members": [{"member": "CuInP₂Se₆, strained by +1%", "note": "Its own record lists a doubt.", "r²SCAN+rVV10": 0.705, "rev-vdW-DF2": 0.571, "optB86b-vdW": 0.575, "HSE06-D3(BJ)": 0.71}, {"member": "α-In₂Se₃-type Ga₂Se₃, strained by −0.93%", "r²SCAN+rVV10": 2.538, "rev-vdW-DF2": 2.158, "optB86b-vdW": 2.188, "HSE06-D3(BJ)": 2.658}], "agreement": {"margin": 0.01, "all methods": {"on_each_member's_sign": {"agree": 2, "disagree": 0}, "on_each_pair's_order": {"agree": 1, "disagree": 0}}, "rev-vdW-DF2 against r²SCAN+rVV10": {"on_each_member's_sign": {"agree": 2, "disagree": 0}, "on_each_pair's_order": {"agree": 1, "disagree": 0}, "mean_difference": -0.257, "mean_absolute_difference_as_percent_of_the_mean_size": 15.8, "mean_absolute_difference_in_changes_between_members_as_percent_of_their_mean_size": 13.4}, "optB86b-vdW against r²SCAN+rVV10": {"on_each_member's_sign": {"agree": 2, "disagree": 0}, "on_each_pair's_order": {"agree": 1, "disagree": 0}, "mean_difference": -0.24, "mean_absolute_difference_as_percent_of_the_mean_size": 14.8, "mean_absolute_difference_in_changes_between_members_as_percent_of_their_mean_size": 12.0}, "HSE06-D3(BJ) against r²SCAN+rVV10": {"on_each_member's_sign": {"agree": 2, "disagree": 0}, "on_each_pair's_order": {"agree": 1, "disagree": 0}, "mean_difference": 0.0625, "mean_absolute_difference_as_percent_of_the_mean_size": 3.9, "mean_absolute_difference_in_changes_between_members_as_percent_of_their_mean_size": 6.3}}}, {"quantity": "the rise of the mean electrostatic potential at the semiconductor's atoms against the polar layer's as the polar layer's dipole turns towards the semiconductor, in V", "methods_and_checks": ["Plane-wave PAW DFT in VASP, for free-standing layers with static nuclei, each in its method's own structure. Any values in HSE06 or the RPA are instead single points on the r²SCAN+rVV10 structures. Each layer's type of structure is assumed, and it may never have been made in that form. These junctions weren't checked against measurements."], "members": [{"member": "CuInP₂Se₆, strained by +1%", "note": "Its own record lists a doubt.", "r²SCAN+rVV10": 0.337, "rev-vdW-DF2": 0.26, "rev-vdW-DF2 with spin–orbit coupling": 0.258, "optB86b-vdW": 0.262, "HSE06": 0.339}, {"member": "α-In₂Se₃-type Ga₂Se₃, strained by −0.93%", "r²SCAN+rVV10": 1.239, "rev-vdW-DF2": 1.037, "rev-vdW-DF2 with spin–orbit coupling": 1.032, "optB86b-vdW": 1.054, "HSE06": 1.309}], "agreement": {"margin": 0.01, "all methods": {"on_each_member's_sign": {"agree": 2, "disagree": 0}, "on_each_pair's_order": {"agree": 1, "disagree": 0}}, "rev-vdW-DF2 against r²SCAN+rVV10": {"on_each_member's_sign": {"agree": 2, "disagree": 0}, "on_each_pair's_order": {"agree": 1, "disagree": 0}, "mean_difference": -0.14, "mean_absolute_difference_as_percent_of_the_mean_size": 17.7, "mean_absolute_difference_in_changes_between_members_as_percent_of_their_mean_size": 13.9}, "rev-vdW-DF2 with spin–orbit coupling against r²SCAN+rVV10": {"on_each_member's_sign": {"agree": 2, "disagree": 0}, "on_each_pair's_order": {"agree": 1, "disagree": 0}, "mean_difference": -0.143, "mean_absolute_difference_as_percent_of_the_mean_size": 18.1, "mean_absolute_difference_in_changes_between_members_as_percent_of_their_mean_size": 14.2}, "optB86b-vdW against r²SCAN+rVV10": {"on_each_member's_sign": {"agree": 2, "disagree": 0}, "on_each_pair's_order": {"agree": 1, "disagree": 0}, "mean_difference": -0.13, "mean_absolute_difference_as_percent_of_the_mean_size": 16.5, "mean_absolute_difference_in_changes_between_members_as_percent_of_their_mean_size": 12.2}, "HSE06 against r²SCAN+rVV10": {"on_each_member's_sign": {"agree": 2, "disagree": 0}, "on_each_pair's_order": {"agree": 1, "disagree": 0}, "mean_difference": 0.036, "mean_absolute_difference_as_percent_of_the_mean_size": 4.6, "mean_absolute_difference_in_changes_between_members_as_percent_of_their_mean_size": 7.5}}}, {"quantity": "the rise of the semiconductor's conduction edge against the polar layer's as the polar layer's dipole turns towards the semiconductor, in eV", "methods_and_checks": ["Plane-wave PAW DFT in VASP, for free-standing layers with static nuclei, each in its method's own structure. Any values in HSE06 or the RPA are instead single points on the r²SCAN+rVV10 structures. Each layer's type of structure is assumed, and it may never have been made in that form. These junctions weren't checked against measurements."], "members": [{"member": "CuInP₂Se₆, strained by +1%", "note": "Its own record lists a doubt.", "r²SCAN+rVV10": -0.438, "HSE06": -0.486}, {"member": "α-In₂Se₃-type Ga₂Se₃, strained by −0.93%", "r²SCAN+rVV10": -1.347, "HSE06": -1.401}], "agreement": {"margin": 0.02, "HSE06 against r²SCAN+rVV10": {"on_each_member's_sign": {"agree": 2, "disagree": 0}, "on_each_pair's_order": {"agree": 1, "disagree": 0}, "mean_difference": -0.051, "mean_absolute_difference_as_percent_of_the_mean_size": 5.7, "mean_absolute_difference_in_changes_between_members_as_percent_of_their_mean_size": 0.7}}}, {"quantity": "the gap with the dipole towards the semiconductor, in eV", "methods_and_checks": ["Plane-wave PAW DFT in VASP, for free-standing layers with static nuclei, each in its method's own structure. Any values in HSE06 or the RPA are instead single points on the r²SCAN+rVV10 structures. Each layer's type of structure is assumed, and it may never have been made in that form. These junctions weren't checked against measurements."], "members": [{"member": "CuInP₂Se₆, strained by +1%", "note": "Its own record lists a doubt.", "r²SCAN+rVV10": 1.388, "rev-vdW-DF2": 0.946, "rev-vdW-DF2 with spin–orbit coupling": 0.896, "optB86b-vdW": 0.968, "HSE06": 2.023}, {"member": "α-In₂Se₃-type Ga₂Se₃, strained by −0.93%", "r²SCAN+rVV10": 1.112, "rev-vdW-DF2": 0.779, "rev-vdW-DF2 with spin–orbit coupling": 0.771, "optB86b-vdW": 0.785, "HSE06": 1.45}], "agreement": {"margin": 0.02, "all methods": {"on_each_member's_sign": {"agree": 2, "disagree": 0}, "on_each_pair's_order": {"agree": 1, "disagree": 0}}, "rev-vdW-DF2 against r²SCAN+rVV10": {"on_each_member's_sign": {"agree": 2, "disagree": 0}, "on_each_pair's_order": {"agree": 1, "disagree": 0}, "mean_difference": -0.388, "mean_absolute_difference_as_percent_of_the_mean_size": 31.0, "mean_absolute_difference_in_changes_between_members_as_percent_of_their_mean_size": 39.5}, "rev-vdW-DF2 with spin–orbit coupling against r²SCAN+rVV10": {"on_each_member's_sign": {"agree": 2, "disagree": 0}, "on_each_pair's_order": {"agree": 1, "disagree": 0}, "mean_difference": -0.416, "mean_absolute_difference_as_percent_of_the_mean_size": 33.3, "mean_absolute_difference_in_changes_between_members_as_percent_of_their_mean_size": 54.7}, "optB86b-vdW against r²SCAN+rVV10": {"on_each_member's_sign": {"agree": 2, "disagree": 0}, "on_each_pair's_order": {"agree": 1, "disagree": 0}, "mean_difference": -0.373, "mean_absolute_difference_as_percent_of_the_mean_size": 29.9, "mean_absolute_difference_in_changes_between_members_as_percent_of_their_mean_size": 33.7}, "HSE06 against r²SCAN+rVV10": {"on_each_member's_sign": {"agree": 2, "disagree": 0}, "on_each_pair's_order": {"agree": 1, "disagree": 0}, "mean_difference": 0.487, "mean_absolute_difference_as_percent_of_the_mean_size": 38.9, "mean_absolute_difference_in_changes_between_members_as_percent_of_their_mean_size": 107.6}}}, {"quantity": "the gap with the dipole away from the semiconductor, in eV", "methods_and_checks": ["Plane-wave PAW DFT in VASP, for free-standing layers with static nuclei, each in its method's own structure. Any values in HSE06 or the RPA are instead single points on the r²SCAN+rVV10 structures. Each layer's type of structure is assumed, and it may never have been made in that form. These junctions weren't checked against measurements."], "members": [{"member": "CuInP₂Se₆, strained by +1%", "note": "Its own record lists a doubt.", "r²SCAN+rVV10": 1.298, "rev-vdW-DF2": 0.875, "rev-vdW-DF2 with spin–orbit coupling": 0.827, "optB86b-vdW": 0.9, "HSE06": 1.778}, {"member": "α-In₂Se₃-type Ga₂Se₃, strained by −0.93%", "r²SCAN+rVV10": 1.18, "rev-vdW-DF2": 0.95, "rev-vdW-DF2 with spin–orbit coupling": 0.922, "optB86b-vdW": 0.975, "HSE06": 1.631}], "agreement": {"margin": 0.02, "all methods": {"on_each_member's_sign": {"agree": 2, "disagree": 0}, "on_each_pair's_order": {"agree": 0, "disagree": 1}}, "rev-vdW-DF2 against r²SCAN+rVV10": {"on_each_member's_sign": {"agree": 2, "disagree": 0}, "on_each_pair's_order": {"agree": 0, "disagree": 1}, "mean_difference": -0.327, "mean_absolute_difference_as_percent_of_the_mean_size": 26.4, "mean_absolute_difference_in_changes_between_members_as_percent_of_their_mean_size": 163.6}, "rev-vdW-DF2 with spin–orbit coupling against r²SCAN+rVV10": {"on_each_member's_sign": {"agree": 2, "disagree": 0}, "on_each_pair's_order": {"agree": 0, "disagree": 1}, "mean_difference": -0.364, "mean_absolute_difference_as_percent_of_the_mean_size": 29.4, "mean_absolute_difference_in_changes_between_members_as_percent_of_their_mean_size": 180.5}, "optB86b-vdW against r²SCAN+rVV10": {"on_each_member's_sign": {"agree": 2, "disagree": 0}, "on_each_pair's_order": {"agree": 0, "disagree": 1}, "mean_difference": -0.301, "mean_absolute_difference_as_percent_of_the_mean_size": 24.3, "mean_absolute_difference_in_changes_between_members_as_percent_of_their_mean_size": 163.6}, "HSE06 against r²SCAN+rVV10": {"on_each_member's_sign": {"agree": 2, "disagree": 0}, "on_each_pair's_order": {"agree": 1, "disagree": 0}, "mean_difference": 0.466, "mean_absolute_difference_as_percent_of_the_mean_size": 37.6, "mean_absolute_difference_in_changes_between_members_as_percent_of_their_mean_size": 24.6}}}]}